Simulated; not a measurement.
{"series": "The 180° wall on (010), with the tetragonal pattern kept and the polar layers in register, moving so that each oxygen stays within its own tetrahedron of cations, in HfO₂ alloyed with Zr, in arrangement 2", "what_changes": "the share of its Hf that is replaced", "about": "These values are gathered from the members' own records, and the series may have further members that aren't given here. A pair of members is compared in the methods that have both. The methods disagree on it if two put it in opposite orders, each by more than any stated margin, and it's otherwise too close to tell if one is within that margin. Signs are counted likewise. A percentage is null where the mean size is within the margin. Agreement between methods doesn't show that they're right.", "quantities": [{"quantity": "the wall's energy, in mJ/m²", "methods_and_checks": ["Plane-wave PAW DFT at 0 K in the DFT code. The structures are r²SCAN+rVV10's, and the other methods are single points on those, scaled to their own lattices. No directly measured wall energy was found to check these against."], "members": [{"member": "12.5%", "r²SCAN+rVV10": 413.0, "r²SCAN": 379.0, "PBEsol": 386.0, "LDA": 434.0, "HSE06": 364.0}, {"member": "25.0%", "r²SCAN+rVV10": 401.0, "r²SCAN": 367.0, "PBEsol": 376.0, "LDA": 423.0, "HSE06": 352.0}, {"member": "37.5%", "r²SCAN+rVV10": 389.0, "r²SCAN": 356.0, "PBEsol": 365.0, "LDA": 412.0, "HSE06": 341.0}, {"member": "50.0%", "r²SCAN+rVV10": 378.0, "r²SCAN": 345.0, "PBEsol": 355.0, "LDA": 401.0, "HSE06": 330.0}, {"member": "62.5%", "r²SCAN+rVV10": 363.0, "r²SCAN": 331.0, "PBEsol": 342.0, "LDA": 387.0, "HSE06": 317.0}, {"member": "75.0%", "r²SCAN+rVV10": 352.0, "r²SCAN": 320.0, "PBEsol": 332.0, "LDA": 377.0, "HSE06": 305.0}, {"member": "87.5%", "note": "As those two cells relaxed, 2 of their 36 rows moved by over a third of a reversal, so the walls aren't all flat.", "r²SCAN+rVV10": 339.0, "r²SCAN": 311.0, "PBEsol": 321.0, "LDA": 358.0, "HSE06": 298.0}], "agreement": {"margin": 10.0, "all methods": {"on_each_member's_sign": {"agree": 7, "disagree": 0}, "on_each_pair's_order": {"agree": 17, "disagree": 0, "too_close_to_tell": 4}}, "r²SCAN against r²SCAN+rVV10": {"on_each_member's_sign": {"agree": 7, "disagree": 0}, "on_each_pair's_order": {"agree": 20, "disagree": 0, "too_close_to_tell": 1}, "mean_difference": -32.3, "mean_absolute_difference_as_percent_of_the_mean_size": 8.6, "mean_absolute_difference_in_changes_between_members_as_percent_of_their_mean_size": 6.6}, "PBEsol against r²SCAN+rVV10": {"on_each_member's_sign": {"agree": 7, "disagree": 0}, "on_each_pair's_order": {"agree": 18, "disagree": 0, "too_close_to_tell": 3}, "mean_difference": -22.6, "mean_absolute_difference_as_percent_of_the_mean_size": 6.0, "mean_absolute_difference_in_changes_between_members_as_percent_of_their_mean_size": 11.6}, "LDA against r²SCAN+rVV10": {"on_each_member's_sign": {"agree": 7, "disagree": 0}, "on_each_pair's_order": {"agree": 20, "disagree": 0, "too_close_to_tell": 1}, "mean_difference": 22.4, "mean_absolute_difference_as_percent_of_the_mean_size": 6.0, "mean_absolute_difference_in_changes_between_members_as_percent_of_their_mean_size": 7.2}, "HSE06 against r²SCAN+rVV10": {"on_each_member's_sign": {"agree": 7, "disagree": 0}, "on_each_pair's_order": {"agree": 20, "disagree": 0, "too_close_to_tell": 1}, "mean_difference": -46.9, "mean_absolute_difference_as_percent_of_the_mean_size": 12.4, "mean_absolute_difference_in_changes_between_members_as_percent_of_their_mean_size": 9.0}}}, {"quantity": "the mean barrier to one step of the wall, in mJ/m²", "methods_and_checks": ["Plane-wave PAW DFT at 0 K in the DFT code. The structures are r²SCAN+rVV10's, and the other methods are single points on those, scaled to their own lattices. These barriers are for a periodic cell, and none has been checked against a measurement. In AlN eight defects' effects on one changed by 100% of their mean size, on average, in a cell of twice the area."], "members": [{"member": "12.5%", "r²SCAN+rVV10": 71.0, "r²SCAN": 75.0, "PBEsol": 64.0, "HSE06": 68.0}, {"member": "25.0%", "r²SCAN+rVV10": 62.0, "r²SCAN": 65.0, "PBEsol": 56.0, "HSE06": 59.0}, {"member": "37.5%", "r²SCAN+rVV10": 49.0, "r²SCAN": 53.0, "PBEsol": 45.0, "HSE06": 50.0}, {"member": "50.0%", "r²SCAN+rVV10": 37.0, "r²SCAN": 41.0, "PBEsol": 35.0, "HSE06": 41.0}, {"member": "62.5%", "r²SCAN+rVV10": 32.0, "r²SCAN": 34.0, "PBEsol": 31.0, "HSE06": 34.0}, {"member": "75.0%", "r²SCAN+rVV10": 30.0, "r²SCAN": 31.0, "PBEsol": 28.0, "HSE06": 29.0}, {"member": "87.5%", "note": "As those two cells relaxed, 2 of their 36 rows moved by over a third of a reversal, so the walls aren't all flat. Band 1 passes a form that lies at least 11 meV below both its ends (12% of its height), which the values leave out. Band 2 passes a form that lies at least 10 meV below both its ends (12% of its height), which the values leave out.", "r²SCAN+rVV10": 21.0}], "agreement": {"margin": 10.0, "all methods": {"on_each_member's_sign": {"agree": 6, "disagree": 0}, "on_each_pair's_order": {"agree": 9, "disagree": 0, "too_close_to_tell": 6}}, "r²SCAN against r²SCAN+rVV10": {"on_each_member's_sign": {"agree": 6, "disagree": 0}, "on_each_pair's_order": {"agree": 11, "disagree": 0, "too_close_to_tell": 4}, "mean_difference": 3.0, "mean_absolute_difference_as_percent_of_the_mean_size": 6.4, "mean_absolute_difference_in_changes_between_members_as_percent_of_their_mean_size": 7.2}, "PBEsol against r²SCAN+rVV10": {"on_each_member's_sign": {"agree": 6, "disagree": 0}, "on_each_pair's_order": {"agree": 10, "disagree": 0, "too_close_to_tell": 5}, "mean_difference": -3.67, "mean_absolute_difference_as_percent_of_the_mean_size": 7.8, "mean_absolute_difference_in_changes_between_members_as_percent_of_their_mean_size": 14.3}, "HSE06 against r²SCAN+rVV10": {"on_each_member's_sign": {"agree": 6, "disagree": 0}, "on_each_pair's_order": {"agree": 9, "disagree": 0, "too_close_to_tell": 6}, "mean_difference": 0.0, "mean_absolute_difference_as_percent_of_the_mean_size": 5.0, "mean_absolute_difference_in_changes_between_members_as_percent_of_their_mean_size": 16.9}}}]}